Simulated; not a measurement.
{"material": "Pca2₁ ZrO₂(110) on R-3m KHoS₂(10-14)", "family": "junctions of semiconductors and insulators", "design": {"substrate": "KHoS2", "film": "ZrO2 Pca2_1", "fit": 1}, "method": "One abrupt interface between two stoichiometric slabs in vacuum, at 0 K, with the film strained to the substrate. Indices are on the axes of each space group's standard setting. Each crystal was relaxed beforehand in r²SCAN+rVV10 in VASP. The learned potential PET-MAD ranked its faces and endings, and with D3 chose the arrangement, and but for magnetic metals and some other magnets set the film's thinning and inner displacements and each slab's far face, which DFT holds as they are. r²SCAN+rVV10 in our DFT code (PAW, 480 eV, dipole correction) relaxed up to 6 Å on each side of the interface, and the same atoms of each slab alone, for up to three pairs of endings. The values are those of the pair with the highest work of separation less the cost of its two cuts, which is the potential's less what the bare slabs gain in DFT. Band edges are those of the unstrained bulk crystals in HSE06, plus any spin–orbit shift from r²SCAN in VASP, lined up by the atoms' potentials in each slab's middle, and followed to the interface along any field there.", "check_against_measurements": {"summary": "The valence offsets were compared with published measurements on 103 pairs, whatever face was measured, and the conduction offsets on 40, many of them derived from measured gaps. They were 0.91 and 0.93 eV off (root mean square). Half of the valence offsets were within 0.38 eV, but 19 missed by over 1 eV, and the worst by 3.9 eV. Sorted afterwards, those with a face that is said to be made neutral by a partly filled plane, or with a warning of a field, did no better than predicting no change, and those with a gap of over 6 eV were about 1.2 eV off. The work and the dipole are unchecked. About a fifth of the library was added after this comparison: most of its magnets, ordered alloys and semimetals, every crystal of over 24 atoms, and those with Pr, Nd or a noble gas.", "properties": {"valence offset": {"bar": "missed, with a mean error in a change of 0.92 eV, against a bar of 0.35 and 1.76 for predicting no change", "least_change_taken_as_resolved": "0.95 eV"}, "conduction offset": {"bar": "missed, with a mean error in a change of 0.70 eV, against a bar of 0.35 and 1.42 for predicting no change", "least_change_taken_as_resolved": "0.95 eV"}}}, "known_limit": "Where our DFT code holds a lanthanide's 4f shell in the core, it uses pslibrary's PAW files with an added f projector. That projector was set by agreement with VASP, so a repeat in VASP isn't wholly independent.", "warnings": ["The 4f electrons of Ho are held in the core, as for a trivalent atom, by pslibrary's PAW files with an added f projector that was set by agreement with VASP.", "Nothing tests how far the two crystals would react in time, or whether this interface could be grown. Other faces, endings or oxygen contents can give very different values."], "caution": "Some of these results are doubtful; see the notes after them.", "substrate": {"formula": "KHoS2", "space_group": "R-3m", "lattice_lengths_A": [4.0, 4.0, 21.816], "face": "(10-14)", "cells_in_the_ending": 1, "outer_planes_before_relaxing": "KHoS, S at 0.4 Å, KHoS at 3.0 Å", "on_the_relaxed_bare_face": "each element's outermost atom lies at a depth of 0.0 Å for K, 0.0 Å for S and 0.4 Å for Ho", "hse06_gap_eV": 3.18, "r2scan_rvv10_gap_without_spin_orbit_coupling_eV": 2.65, "spin_orbit_coupling_included": true, "bare_ionisation_energy_eV": 5.36, "bare_electron_affinity_eV": 2.18}, "film": {"formula": "ZrO2", "space_group": "Pca2_1", "lattice_lengths_A": [5.272, 5.064, 5.085], "face": "(110)", "cells_in_the_ending": 1, "outer_planes_before_relaxing": "ZrO₃, Zr at 0.4 Å, O at 0.9 Å, O at 1.3 Å", "on_the_relaxed_bare_face": "each element's outermost atom lies at a depth of 0.0 Å for O and 1.4 Å for Zr", "note": "The lattice lengths are the unstrained crystal's, and the bare levels the strained film's.", "hse06_gap_eV": 5.5, "r2scan_rvv10_gap_without_spin_orbit_coupling_eV": 4.39, "spin_orbit_coupling_included": true, "bare_ionisation_energy_eV": 8.03, "bare_electron_affinity_eV": 2.53}, "fit": "3 cells of ZrO₂(110) on 3 of KHoS₂(10-14), with [1-11] along [20-2-1], in 103.4 Å² and 264 atoms; the film is strained by −2.9% and −4.6% in the plane and +3.1% along its normal", "values": {"valence_offset_eV": -2.11, "conduction_offset_eV": 0.21, "work_of_separation_J_per_m2": 1.16, "shortest_distance_across_A": 2.11, "interface_dipole_eV": 0.56, "alignment": "straddling (type I), with the lower conduction edge in KHoS₂ and the higher valence edge in KHoS₂"}, "standard_errors": {}, "definitions": {"valence_offset_eV": "The film's valence edge less the substrate's.", "conduction_offset_eV": "The film's conduction edge less the substrate's.", "work_of_separation_J_per_m2": "The energy to part the interface into two relaxed slabs, with the film still strained.", "shortest_distance_across_A": "The shortest distance between an atom of the substrate and one of the film.", "interface_dipole_eV": "How far joining raises the film's levels against the substrate's, from where a common vacuum level puts them."}, "search": ["the learned potential PET-MAD, with D3's dispersion, relaxed 32 placings of 2 pairs of endings, and has a work of separation of 1.19 J/m² for this one", "KHoS₂ ends, before relaxing and in one cell of its face, in KHoS, S at 0.4 Å, KHoS at 3.0 Å", "ZrO₂ ends, before relaxing and in one cell of its face, in ZrO₃, Zr at 0.4 Å, O at 0.9 Å, O at 1.3 Å", "the potential has no spin, and was given Y in place of Ho"], "other_endings": ["in the same DFT with ZrO₂ ending in O, Zr₂O at 0.6 Å, O₂ at 0.9 Å, ZrO₃ at 2.4 Å, which ranks 0.09 J/m² behind: valence offset −1.77 eV, conduction offset +0.55 eV, dipole +0.00 eV and work of separation 0.93 J/m², with a bare ionisation energy of 7.14 eV for ZrO₂ and O–Ho nearest across (its joined cell's furthest atom, of O, moved 1.91 Å; less sure, for a field in a slab, a rearranged joined cell and the start of a reaction or of mixing)"], "bonding": "shortest distance across 2.11 Å (O–Ho, the film's atom first); contacts within 1.17 times their covalent radii and 0.7 Å of both atoms' shortest: O–Ho 2.9 per nm² at 2.11–2.21 Å, Zr–S 3.9 per nm² at 2.65–3.16 Å, O–K 1.9 per nm² at 2.69–2.82 Å, Zr–K 1.0 per nm² at 3.45 Å", "structure": {"cell_A": [[0.0, 8.615, 0.0], [-11.999, 0.0, 0.0], [0.0, 0.0, 51.84]], "symbols": "S K Ho S S K Ho S S K Ho S S K Ho S S K Ho S S K Ho S S K Ho S S K Ho S S K Ho S S K Ho S S K Ho S S K Ho S S K Ho S S K Ho S S K Ho S S K Ho S S K Ho S S K Ho S S K Ho S S K Ho S S K Ho S O O O Zr Zr O O Zr Zr O O O O O O Zr Zr O O Zr Zr O O O O O O Zr Zr O O Zr Zr O O O O O O Zr Zr O O Zr Zr O O O O O O Zr Zr O O Zr Zr O O O O O O Zr Zr O O Zr Zr O O O O O O Zr Zr O O Zr Zr O O O O O O Zr Zr O O Zr Zr O O O O O O Zr Zr O O Zr Zr O O O O O O Zr Zr O O Zr Zr O O O O O O Zr Zr O O Zr Zr O O O O O O Zr Zr O O Zr Zr O O O O O O Zr Zr O O Zr Zr O O O O O O Zr Zr O O Zr Zr O O O O O O Zr Zr O O Zr Zr O O O", "substrate_atoms": 84, "positions_from_the_learned_potential_A": [[-6.0, 8.48, 6.72], [-3.99, 6.0, 6.72], [-4.0, 1.61, 7.11], [-6.0, 3.52, 7.07], [-4.0, 1.72, 9.76], [-6.0, 7.89, 9.83], [-6.0, 3.64, 9.83], [-4.0, 5.49, 10.0], [-6.0, 3.63, 12.6], [-4.0, 1.19, 12.79], [-4.0, 5.49, 12.79], [-6.0, 7.36, 12.97], [-4.0, 5.49, 15.53], [-6.0, 3.04, 15.71], [-6.0, 7.35, 15.71], [-4.0, 0.6, 15.9], [-6.0, 7.34, 18.45], [-4.0, 4.9, 18.64], [-4.0, 0.59, 18.64], [-6.0, 2.46, 18.82], [-3.98, 0.59, 21.4], [-5.96, 6.78, 21.51], [-6.02, 2.44, 21.61], [-3.99, 4.3, 21.75], [-6.12, 2.49, 24.41], [-8.07, 0.01, 24.74], [-4.11, 4.33, 24.56], [-5.85, 6.35, 24.48], [-2.0, 8.48, 6.72], [-11.99, 6.0, 6.72], [-12.0, 1.61, 7.11], [-2.0, 3.52, 7.07], [-12.0, 1.72, 9.76], [-2.0, 7.89, 9.83], [-2.0, 3.64, 9.83], [-0.0, 5.49, 10.0], [-2.0, 3.63, 12.6], [-0.0, 1.19, 12.79], [-0.0, 5.49, 12.79], [-2.0, 7.36, 12.97], [-0.0, 5.49, 15.53], [-2.0, 3.04, 15.71], [-2.0, 7.35, 15.71], [-0.0, 0.6, 15.9], [-2.0, 7.34, 18.45], [-0.0, 4.9, 18.64], [-0.0, 0.59, 18.64], [-2.0, 2.46, 18.82], [-0.01, 0.58, 21.4], [-2.04, 6.76, 21.73], [-2.0, 2.48, 21.59], [-0.03, 4.35, 21.78], [-2.05, 2.45, 24.41], [-3.95, 0.09, 24.57], [-11.88, 4.33, 24.62], [-2.06, 6.23, 25.03], [-10.0, 8.48, 6.72], [-7.99, 6.0, 6.72], [-8.0, 1.61, 7.11], [-10.0, 3.52, 7.07], [-8.0, 1.72, 9.76], [-10.0, 7.89, 9.83], [-10.0, 3.64, 9.83], [-8.0, 5.49, 10.0], [-10.0, 3.63, 12.6], [-8.0, 1.19, 12.79], [-8.0, 5.49, 12.79], [-10.0, 7.36, 12.97], [-8.0, 5.49, 15.53], [-10.0, 3.04, 15.71], [-10.0, 7.35, 15.71], [-8.0, 0.6, 15.9], [-10.0, 7.34, 18.45], [-8.0, 4.9, 18.64], [-8.0, 0.59, 18.64], [-10.0, 2.46, 18.82], [-8.0, 0.57, 21.38], [-10.0, 6.78, 21.59], [-9.98, 2.49, 21.6], [-7.97, 4.37, 21.59], [-9.85, 2.53, 24.25], [-11.96, 0.19, 24.43], [-7.9, 4.58, 24.34], [-9.99, 6.23, 24.69], [-4.19, 0.16, 44.59], [-8.49, 1.32, 45.12], [-6.33, 7.41, 44.47], [-2.18, 8.04, 44.32], [-4.25, 2.39, 44.26], [-2.37, 5.92, 44.16], [-4.94, 5.89, 42.96], [-5.22, 8.08, 42.91], [-3.05, 5.35, 42.41], [-5.0, 1.54, 42.42], [-3.18, 7.73, 42.37], [-7.27, 0.4, 42.59], [-2.1, 6.08, 40.77], [-5.65, 7.34, 40.91], [-4.24, 4.82, 40.63], [-4.11, 2.6, 40.63], [-2.21, 8.27, 40.54], [-3.89, 0.72, 39.96], [-6.58, 0.56, 39.52], [-3.14, 5.33, 38.91], [-5.07, 8.13, 38.76], [-3.04, 7.4, 38.65], [-5.07, 2.75, 38.58], [-5.14, 6.05, 38.56], [-4.27, 0.5, 37.06], [-7.31, 1.66, 37.04], [-6.3, 7.78, 36.98], [-2.3, 8.48, 36.86], [-4.27, 2.64, 36.71], [-1.86, 6.68, 36.1], [-4.67, 6.42, 35.75], [-5.22, 8.32, 35.14], [-3.15, 5.37, 34.99], [-5.12, 1.78, 34.88], [-3.15, 8.61, 34.82], [-7.22, 0.42, 34.8], [-2.35, 6.36, 33.3], [-5.39, 7.52, 33.27], [-4.39, 5.03, 33.21], [-4.38, 2.85, 33.09], [-2.35, 8.5, 32.94], [-3.94, 1.06, 32.33], [-6.79, 0.8, 31.96], [-3.33, 5.59, 31.4], [-5.22, 8.4, 31.3], [-3.17, 7.63, 31.07], [-5.3, 2.89, 30.99], [-5.32, 6.34, 31.12], [-4.45, 0.74, 29.55], [-3.97, 5.01, 29.44], [-6.52, 8.02, 29.56], [-2.47, 0.2, 29.13], [-4.5, 2.99, 29.13], [-1.75, 7.01, 28.55], [-5.32, 6.51, 27.75], [-5.5, 0.03, 27.85], [-3.24, 5.99, 27.41], [-5.33, 2.05, 27.53], [-3.57, 8.27, 27.32], [-7.42, 0.63, 27.27], [-8.18, 5.9, 44.59], [-0.49, 7.06, 45.12], [-10.33, 4.54, 44.47], [-6.18, 5.17, 44.32], [-8.25, 8.13, 44.26], [-6.37, 3.05, 44.16], [-8.94, 3.02, 42.96], [-9.22, 5.21, 42.91], [-7.05, 2.48, 42.41], [-9.0, 7.28, 42.42], [-7.18, 4.86, 42.37], [-11.27, 6.14, 42.59], [-6.1, 3.21, 40.77], [-9.65, 4.47, 40.91], [-8.24, 1.95, 40.63], [-8.11, 8.34, 40.63], [-6.21, 5.4, 40.54], [-7.89, 6.47, 39.96], [-10.58, 6.3, 39.52], [-7.14, 2.46, 38.91], [-9.07, 5.26, 38.76], [-7.04, 4.53, 38.65], [-9.07, 8.49, 38.58], [-9.14, 3.17, 38.56], [-8.27, 6.25, 37.06], [-11.31, 7.4, 37.04], [-10.3, 4.91, 36.98], [-6.3, 5.61, 36.86], [-8.27, 8.38, 36.71], [-5.86, 3.81, 36.1], [-8.66, 3.54, 35.75], [-9.22, 5.45, 35.14], [-7.15, 2.5, 34.99], [-9.12, 7.52, 34.88], [-7.15, 5.74, 34.82], [-11.22, 6.16, 34.8], [-6.35, 3.49, 33.3], [-9.39, 4.64, 33.27], [-8.38, 2.16, 33.21], [-8.38, 8.6, 33.09], [-6.35, 5.63, 32.94], [-7.94, 6.8, 32.33], [-10.78, 6.47, 31.98], [-7.33, 2.7, 31.37], [-9.19, 5.53, 31.2], [-7.19, 4.77, 31.18], [-9.26, 8.5, 30.97], [-9.3, 3.45, 31.11], [-8.27, 6.26, 29.17], [-7.96, 1.94, 29.47], [-10.34, 5.01, 29.44], [-6.25, 5.82, 29.39], [-8.55, 8.52, 29.0], [-6.4, 3.94, 28.73], [-9.37, 3.36, 27.73], [-9.45, 5.51, 27.48], [-7.39, 2.79, 27.43], [-9.51, 7.61, 27.4], [-7.78, 4.66, 26.51], [-11.48, 6.05, 27.35], [-0.19, 3.03, 44.59], [-4.49, 4.19, 45.12], [-2.33, 1.67, 44.47], [-10.18, 2.3, 44.32], [-0.25, 5.26, 44.26], [-10.37, 0.18, 44.16], [-0.94, 0.15, 42.96], [-1.22, 2.34, 42.91], [-11.05, 8.22, 42.41], [-1.0, 4.41, 42.42], [-11.18, 1.98, 42.37], [-3.27, 3.27, 42.59], [-10.1, 0.34, 40.77], [-1.65, 1.59, 40.91], [-0.24, 7.7, 40.63], [-0.11, 5.47, 40.63], [-10.21, 2.52, 40.54], [-11.89, 3.6, 39.96], [-2.59, 3.43, 39.52], [-11.14, 8.21, 38.91], [-1.07, 2.38, 38.76], [-11.04, 1.66, 38.65], [-1.07, 5.62, 38.58], [-1.14, 0.3, 38.56], [-0.27, 3.37, 37.06], [-3.31, 4.53, 37.04], [-2.31, 2.04, 36.98], [-10.3, 2.74, 36.86], [-0.27, 5.51, 36.71], [-9.86, 0.94, 36.1], [-0.67, 0.67, 35.75], [-1.22, 2.58, 35.14], [-11.15, 8.24, 34.99], [-1.12, 4.65, 34.88], [-11.15, 2.87, 34.82], [-3.22, 3.29, 34.8], [-10.35, 0.62, 33.3], [-1.39, 1.77, 33.27], [-0.39, 7.9, 33.21], [-0.38, 5.73, 33.09], [-10.35, 2.75, 32.94], [-11.94, 3.93, 32.33], [-2.86, 3.58, 31.78], [-11.29, 8.43, 31.42], [-1.18, 2.64, 31.19], [-11.15, 1.84, 31.23], [-1.31, 5.66, 31.03], [-1.29, 0.6, 30.88], [-0.24, 3.34, 29.5], [-11.53, 7.44, 29.64], [-2.55, 2.34, 29.1], [-10.28, 2.81, 29.43], [-0.39, 5.45, 29.21], [-10.38, 0.95, 28.63], [-1.04, 0.84, 27.59], [-1.72, 2.86, 27.1], [-11.52, 8.07, 27.79], [-1.76, 4.68, 27.98], [-0.01, 3.35, 26.49], [-3.69, 4.05, 26.71]], "relaxed_positions_A": [[-6.0, 8.48, 6.72], [-3.99, 6.0, 6.72], [-4.0, 1.61, 7.11], [-6.0, 3.52, 7.07], [-4.0, 1.72, 9.76], [-6.0, 7.89, 9.83], [-6.0, 3.64, 9.83], [-4.0, 5.49, 10.0], [-6.0, 3.63, 12.6], [-4.0, 1.19, 12.79], [-4.0, 5.49, 12.79], [-6.0, 7.36, 12.97], [-4.0, 5.49, 15.53], [-6.0, 3.04, 15.71], [-6.0, 7.35, 15.71], [-4.0, 0.6, 15.9], [-6.0, 7.34, 18.45], [-4.0, 4.9, 18.64], [-4.0, 0.59, 18.64], [-6.0, 2.46, 18.82], [-3.99, 0.6, 21.4], [-5.96, 6.78, 21.49], [-6.02, 2.44, 21.56], [-4.0, 4.27, 21.76], [-6.14, 2.5, 24.45], [-8.06, 0.0, 24.71], [-4.11, 4.31, 24.55], [-5.85, 6.31, 24.48], [-2.0, 8.48, 6.72], [-11.99, 6.0, 6.72], [-12.0, 1.61, 7.11], [-2.0, 3.52, 7.07], [-12.0, 1.72, 9.76], [-2.0, 7.89, 9.83], [-2.0, 3.64, 9.83], [-0.0, 5.49, 10.0], [-2.0, 3.63, 12.6], [0.0, 1.19, 12.79], [0.0, 5.49, 12.79], [-2.0, 7.36, 12.97], [0.0, 5.49, 15.53], [-2.0, 3.04, 15.71], [-2.0, 7.35, 15.71], [0.0, 0.6, 15.9], [-2.0, 7.34, 18.45], [0.0, 4.9, 18.64], [0.0, 0.59, 18.64], [-2.0, 2.46, 18.82], [-0.01, 0.6, 21.39], [-2.04, 6.75, 21.67], [-2.0, 2.47, 21.55], [-0.03, 4.32, 21.78], [-2.05, 2.46, 24.41], [-3.95, 0.08, 24.53], [-11.88, 4.29, 24.56], [-2.06, 6.19, 25.0], [-10.0, 8.48, 6.72], [-7.99, 6.0, 6.72], [-8.0, 1.61, 7.11], [-10.0, 3.52, 7.07], [-8.0, 1.72, 9.76], [-10.0, 7.89, 9.83], [-10.0, 3.64, 9.83], [-8.0, 5.49, 10.0], [-10.0, 3.63, 12.6], [-8.0, 1.19, 12.79], [-8.0, 5.49, 12.79], [-10.0, 7.36, 12.97], [-8.0, 5.49, 15.53], [-10.0, 3.04, 15.71], [-10.0, 7.35, 15.71], [-8.0, 0.6, 15.9], [-10.0, 7.34, 18.45], [-8.0, 4.9, 18.64], [-8.0, 0.59, 18.64], [-10.0, 2.46, 18.82], [-8.0, 0.59, 21.39], [-10.0, 6.77, 21.55], [-9.97, 2.48, 21.57], [-7.97, 4.34, 21.59], [-9.85, 2.52, 24.24], [-11.98, 0.15, 24.4], [-7.89, 4.57, 24.29], [-9.99, 6.18, 24.69], [-4.19, 0.16, 44.57], [-8.49, 1.32, 45.09], [-6.33, 7.41, 44.44], [-2.19, 8.04, 44.29], [-4.25, 2.39, 44.24], [-2.37, 5.92, 44.14], [-4.94, 5.89, 42.93], [-5.22, 8.08, 42.89], [-3.06, 5.35, 42.38], [-5.01, 1.54, 42.39], [-3.18, 7.73, 42.35], [-7.28, 0.4, 42.57], [-2.1, 6.08, 40.75], [-5.65, 7.34, 40.88], [-4.24, 4.83, 40.6], [-4.11, 2.6, 40.61], [-2.21, 8.27, 40.52], [-3.9, 0.72, 39.94], [-6.59, 0.56, 39.49], [-3.14, 5.33, 38.88], [-5.07, 8.13, 38.73], [-3.04, 7.41, 38.62], [-5.07, 2.75, 38.56], [-5.14, 6.05, 38.54], [-4.27, 0.5, 37.04], [-7.31, 1.66, 37.01], [-6.31, 7.78, 36.95], [-2.3, 8.48, 36.83], [-4.27, 2.64, 36.69], [-1.87, 6.68, 36.07], [-4.67, 6.42, 35.73], [-5.22, 8.32, 35.11], [-3.15, 5.37, 34.97], [-5.12, 1.78, 34.85], [-3.15, 8.61, 34.79], [-7.22, 0.42, 34.77], [-2.35, 6.36, 33.27], [-5.4, 7.52, 33.25], [-4.39, 5.03, 33.18], [-4.38, 2.86, 33.06], [-2.36, 8.5, 32.92], [-3.95, 1.06, 32.31], [-6.78, 0.81, 31.95], [-3.32, 5.58, 31.36], [-5.22, 8.4, 31.26], [-3.18, 7.63, 31.06], [-5.3, 2.89, 30.96], [-5.33, 6.34, 31.1], [-4.45, 0.74, 29.52], [-3.99, 5.02, 29.43], [-6.53, 8.02, 29.54], [-2.48, 0.21, 29.08], [-4.5, 3.0, 29.09], [-1.74, 7.03, 28.52], [-5.31, 6.52, 27.73], [-5.5, 0.02, 27.82], [-3.24, 5.99, 27.37], [-5.33, 2.05, 27.51], [-3.57, 8.28, 27.29], [-7.43, 0.63, 27.24], [-8.19, 5.91, 44.57], [-0.49, 7.06, 45.09], [-10.33, 4.54, 44.44], [-6.19, 5.17, 44.29], [-8.25, 8.13, 44.24], [-6.37, 3.05, 44.14], [-8.94, 3.02, 42.93], [-9.22, 5.21, 42.89], [-7.06, 2.48, 42.38], [-9.01, 7.28, 42.39], [-7.18, 4.86, 42.35], [-11.27, 6.14, 42.57], [-6.1, 3.21, 40.75], [-9.65, 4.47, 40.88], [-8.24, 1.95, 40.6], [-8.11, 8.34, 40.61], [-6.21, 5.4, 40.52], [-7.9, 6.47, 39.94], [-10.59, 6.3, 39.49], [-7.14, 2.46, 38.88], [-9.07, 5.26, 38.73], [-7.04, 4.53, 38.62], [-9.07, 8.49, 38.56], [-9.14, 3.18, 38.54], [-8.27, 6.25, 37.04], [-11.31, 7.4, 37.01], [-10.31, 4.91, 36.95], [-6.3, 5.61, 36.83], [-8.27, 8.38, 36.69], [-5.87, 3.81, 36.07], [-8.67, 3.55, 35.73], [-9.22, 5.45, 35.11], [-7.15, 2.5, 34.97], [-9.12, 7.52, 34.85], [-7.15, 5.74, 34.79], [-11.22, 6.16, 34.77], [-6.35, 3.49, 33.27], [-9.39, 4.64, 33.25], [-8.39, 2.16, 33.18], [-8.38, 8.6, 33.06], [-6.35, 5.63, 32.92], [-7.95, 6.8, 32.31], [-10.77, 6.48, 31.97], [-7.33, 2.69, 31.32], [-9.19, 5.54, 31.15], [-7.2, 4.77, 31.16], [-9.25, 8.5, 30.95], [-9.3, 3.46, 31.09], [-8.27, 6.25, 29.14], [-7.98, 1.93, 29.46], [-10.35, 5.01, 29.41], [-6.25, 5.82, 29.36], [-8.55, 8.52, 28.95], [-6.41, 3.94, 28.7], [-9.34, 3.36, 27.71], [-9.46, 5.51, 27.42], [-7.36, 2.8, 27.35], [-9.51, 7.61, 27.37], [-7.78, 4.66, 26.45], [-11.49, 6.06, 27.33], [-0.19, 3.03, 44.57], [-4.49, 4.19, 45.09], [-2.33, 1.67, 44.44], [-10.19, 2.3, 44.29], [-0.25, 5.26, 44.24], [-10.37, 0.18, 44.14], [-0.94, 0.15, 42.93], [-1.22, 2.34, 42.89], [-11.05, 8.23, 42.38], [-1.01, 4.41, 42.39], [-11.18, 1.99, 42.35], [-3.28, 3.27, 42.57], [-10.1, 0.34, 40.75], [-1.65, 1.59, 40.88], [-0.24, 7.7, 40.6], [-0.11, 5.47, 40.61], [-10.21, 2.53, 40.52], [-11.9, 3.6, 39.94], [-2.59, 3.43, 39.49], [-11.14, 8.21, 38.88], [-1.07, 2.38, 38.73], [-11.04, 1.66, 38.62], [-1.07, 5.62, 38.56], [-1.14, 0.3, 38.54], [-0.27, 3.38, 37.04], [-3.32, 4.53, 37.01], [-2.31, 2.04, 36.95], [-10.3, 2.74, 36.83], [-0.27, 5.51, 36.69], [-9.87, 0.94, 36.07], [-0.67, 0.67, 35.73], [-1.22, 2.58, 35.11], [-11.15, 8.24, 34.97], [-1.13, 4.65, 34.85], [-11.15, 2.87, 34.79], [-3.22, 3.29, 34.77], [-10.35, 0.62, 33.27], [-1.4, 1.77, 33.25], [-0.39, 7.9, 33.18], [-0.38, 5.73, 33.06], [-10.35, 2.75, 32.92], [-11.95, 3.93, 32.31], [-2.85, 3.58, 31.77], [-11.29, 8.43, 31.38], [-1.17, 2.65, 31.14], [-11.15, 1.84, 31.21], [-1.3, 5.66, 31.0], [-1.29, 0.6, 30.85], [-0.23, 3.33, 29.46], [-11.51, 7.43, 29.61], [-2.55, 2.34, 29.08], [-10.26, 2.81, 29.39], [-0.38, 5.46, 29.17], [-10.39, 0.94, 28.63], [-1.05, 0.86, 27.56], [-1.69, 2.87, 27.07], [-11.53, 8.08, 27.75], [-1.77, 4.69, 27.98], [0.01, 3.4, 26.48], [-3.72, 4.06, 26.71]], "largest_force_eV_per_A": 0.016}, "notes_on_the_results": {"warnings": ["In the slab of ZrO₂, the elements' potentials have shifted from the bulk's by amounts that differ by 0.40 eV, and their mean places its edges.", "The joined cell has rearranged, moving an atom of O in ZrO₂ by 1.6 Å, and another search could end elsewhere.", "Alone, the slab of ZrO₂ has rearranged, moving an atom of O by 1.9 Å. Its bare levels are that slab's, and the work is measured against it."]}, "run_times": ["structure search with the learned potential PET-MAD and D3 (264 atoms): 483 s on 16 vCPUs (Intel Xeon).", "r²SCAN+rVV10 potentials and edges of a bulk crystal in our DFT code, 2 runs (4 to 12 atoms): 6 to 8 s each on 16 vCPUs (AMD EPYC, Intel Xeon).", "HSE06 band edges of a bulk crystal in our DFT code (4 atoms): 18 s on 16 vCPUs (AMD EPYC).", "HSE06 band edges of a bulk crystal in our DFT code (12 atoms): 8 s on 16 vCPUs (AMD EPYC).", "r²SCAN+rVV10 relaxation of a slab in our DFT code, 5 runs (84 to 264 atoms): 72 to 2,130 s each on 16 vCPUs (AMD EPYC, Intel Xeon).", "r²SCAN+rVV10 single point of a slab in our DFT code, 2 runs (264 atoms): 192 to 514 s each on 60 vCPUs (Intel Xeon).", "r²SCAN+rVV10 single point of a slab in our DFT code, 3 runs (84 to 180 atoms): 88 to 235 s each on 16 vCPUs (Intel Xeon)."]}